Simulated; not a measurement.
{"formula": "YTi2Al20", "space_group": "Fd-3m", "property": "plasma frequency and Fermi velocity", "method": {"name": "r²SCAN", "program": "The DFT code and BoltzTraP2 26.3.1", "known_error": "In our tests on 28 metals, its plasma frequencies missed the measured ones by 13% in the median and were mostly too high, most of all in the magnets Fe and FeSn, at 1.7 and 2.6 times the measured."}, "notes": ["BoltzTraP2 interpolated the bands from 1330 irreducible k-points. The sums over the Fermi surface are at 300 K, without spin–orbit coupling. The plasma frequency is Drude's, unscreened. All electrons are taken to have one mean free path λ, which isn't calculated. Correlations that make electrons heavier are left out."], "structure": {"origin_choice": 2, "cell": {"a": 14.566}, "sites": [["Y", "8a", 0.125, 0.125, 0.125], ["Ti", "16d", 0.5, 0.5, 0.5], ["Al", "16c", 0, 0, 0], ["Al", "48f", 0.4864, 0.125, 0.125], ["Al", "96g", 0.0595, 0.0595, 0.3249]], "relaxed_in": "r²SCAN", "starting_structure": "a guess, made by putting other elements into another crystal's structure, and relaxing or resizing it with learned potentials"}, "values": {"plasma_frequency_eV": 2.93, "rms_fermi_velocity_1e5_m_per_s": 4.49, "resistivity_times_mean_free_path_1e-16_ohm_m2": 29.1}, "ground_state": {"method": "r²SCAN", "program": "dft", "energy_above_hull_meV_per_atom": 2, "magnetic_order": "none"}, "notes_on_the_results": {"notes": ["On their own k-mesh, these sums have 0.27 states per eV and atom at the Fermi level."]}, "run_times": {"this_property": ["r²SCAN single point with band energies, 14 runs (46 atoms, 4×4×4 k-mesh): from 12 s (bands at 10 k-points) to 2.5 min (bands at 320 k-points) on 16 vCPUs (AMD EPYC), summing to 15 min.", "BoltzTraP2, band interpolation and Boltzmann transport, 7 runs (46 atoms, 13 bands): from 3 s (10 irreducible k-points) to 46 s (1,330 irreducible k-points) on 4 vCPUs (AMD EPYC), summing to 82 s.", "Together these used 4.0 vCPU-hours."]}}